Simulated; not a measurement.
{"formula": "FrNbCl6", "space_group": "C2/c", "property": "orbital make-up of the electronic states", "method": {"name": "r²SCAN+rVV10, with Löwdin's projections of the states", "program": "our DFT code", "known_error": "In our tests on 61 crystals, our DFT code and VASP agreed within 0.05 eV on a centre and 1 point on a share nine times in ten, but another choice of orbitals often changes a share by 10 to 60% of itself, and typically moves a centre by 0.1 eV, or by 0.3 for an early metal's d and 0.7 for a metal's p."}, "notes": ["Our DFT code projects the states on free atoms' orbitals, made orthogonal by Löwdin's method, and our own script averages over energy, so counts and shares are approximate.", "A shell's centre is the mean energy of the middle 80% of its filled states, over all its element's atoms, and its marks are the means around their 10% and 90% points. Its count includes its share of the bonds, so a formally empty shell has one too.", "Energies are from the valence-band top, and states are counted down to −17 eV. A shell may have gaps between its marks, so its centre is a mean and needn't be a level. Weight in a distant band can pull a mark far out, and the centre too.", "The shares of the highest filled and the lowest empty state are means over any states that are degenerate with them. Those within 0.3 eV can differ, since a flatter band nearby can outweigh that state.", "The rest of the states lies in shells that aren't named, such as most elements' outer s, or in no orbital, as between the atoms. Most metals' empty p shells aren't projected on, so their neighbours' counts and shares take in part of that weight.", "The values leave out spin–orbit coupling.", "The remaining notes are on the crystal's structure and ground state.", "Nearly all the compounds of Fr from which the hull is built are copies of like elements' compounds, so a missing competing phase is likelier than usual.", "The gap of a halide in r²SCAN+rVV10 is typically 25 to 35% too narrow, by our tests."], "structure": {"cell": {"a": 12.206, "b": 6.27, "c": 12.308, "beta": 101.32}, "sites": [["Fr", "4e", 0, 0.1093, 0.25], ["Nb", "4c", 0.25, 0.25, 0], ["Cl", "8f", 0.0804, 0.3915, 0.8987], ["Cl", "8f", 0.1531, 0.0582, 0.5393], ["Cl", "8f", 0.2155, 0.4166, 0.1627]], "relaxed_in": "r²SCAN+rVV10", "starting_structure": "a guess, made by putting other elements into another crystal's structure, with its cell estimated from like compounds, by learned potentials and a fit to DFT's volumes"}, "values": {"filled_shells": {"Nb 4d": {"electrons_per_atom": 3.4, "centre_eV": null, "lower_mark_eV": null, "upper_mark_eV": -2.2}, "Cl 3p": {"electrons_per_atom": 5.4, "centre_eV": -1.41, "lower_mark_eV": -3.1, "upper_mark_eV": -0.2}}, "shares_within_0.3_eV_of_the_valence_band_top_percent": {"Cl 3p": 99, "the rest": 1}, "shares_within_0.3_eV_of_the_conduction_band_bottom_percent": {"Nb 4d": 67, "Cl 3p": 28, "the rest": 5}, "shares_of_the_highest_filled_state_percent": {"Cl 3p": 99, "the rest": 1}, "shares_of_the_lowest_empty_state_percent": {"Nb 4d": 70, "Cl 3p": 22, "the rest": 9}}, "ground_state": {"method": "r²SCAN+rVV10", "program": "our DFT code", "energy_above_hull_meV_per_atom": 0, "magnetic_order": "none"}, "notes_on_the_results": {"notes": ["Part of Nb 4d lies far down, among the s bands, which pull its lower mark down to −11.1 eV, and can pull its centre too, which comes out at −3.37 eV, so neither is given as a value."]}, "run_times": {"this_property": ["Our DFT code, r²SCAN+rVV10 single point with density of states (16 atoms, 75 k-points, 500-point k-mesh for the density of states): 1.7 min on 16 vCPUs (Intel Xeon)."]}}